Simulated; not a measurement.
{"property": "cleavage", "host": "AlN", "host_structure": "wurtzite", "plane": "(1 0 -1 0)", "series": ["The cleavage of wurtzite AlN", "The cleavage of wurtzite crystals on (1 0 -1 0)"], "definition": "The work of separation is the energy to part the crystal at a cut, per unit area, and so is the sum of the two new faces' energies. The rigid one moves the two sides apart with no atom relaxed, and the traction is its slope with the opening. The cut is the one with the lowest relaxed work that was found in the plane's own cell, and the lowest work also counts any wider cell that was searched. Griffith's toughness is the stress intensity at which a sharp mode-I crack on this plane releases the lowest work, by anisotropic elasticity in plane strain. It is given as a range over the directions of the crack's front. It leaves out lattice trapping and plastic flow, so a ductile metal's real toughness is far higher. The z axis is the plane's normal, so a slab's upper face is (1 0 -1 0).", "method": "r²SCAN in VASP 6.6.1 (a patched build), on 28 atoms that are 18.8 Å thick, in a cell of 3.10 × 4.98 Å, with about 12.5 Å of vacuum once they're apart. The learned potential PET-MAD ranked 8 cuts of the plane's own cell, and searched the lowest for other forms, in 76 relaxations from shakes and bursts of heat. It searched 3 doubled cells likewise, for reconstructions and stepped cuts, in 3306 more. r²SCAN then relaxed the starts that are listed, and every value and structure here is DFT's. No atom was added or removed, and a reconstruction of a longer period would be missed. Forms in which N or O pairs as in a molecule were left out, where there was any other. Proposed forms in which a layer peels off were left out, since in a metastable crystal they begin another phase. So were clean faces on which the search's heat or hard shakes had put an atom on another element's site, or sunk one metal below another, which takes diffusion. The slab's middle, with 8 of its atoms, was held as in the crystal. The rest was relaxed on 32 k-points, and the energy is on 80 k-points, with Gaussian smearing of 0.1 eV and, where its faces differ, a dipole correction. A relaxation had that only if the slab has a gap and its two vacuum levels differ by over 1 eV. The closed cell has the same points in the plane, and its cut was opened by lengthening its third vector, with fewer points along that as it opens. All values are from plane waves to 600 eV and the PAW datasets Al and N_GW_new. Stresses were corrected for the basis's Pulay stress. Moments, parallel on each face, were tried on the atoms that lose bonds, in the rigid cut and in any low slab with a gap under 0.6 eV. A magnetic state is given if it's over 4 meV lower, so where moments are just setting in, a traction can be too high by a few per cent of the peak. PBEsol and r²SCAN+rVV10 repeated the key energies, and the traction at r²SCAN's peak, as single points on its structures, strained to their own lattices, but for r²SCAN+rVV10, which is on r²SCAN's. HSE06 repeated the relaxed work on the unstrained structures and 15 k-points, with r²SCAN's change to the finer mesh added. The other functionals had the starting moments of r²SCAN's magnetic states, and tried no others. Bader's charges are from critic2. Neighbours are listed out to 2.30 Å, or to 1.22 times the nearest one's distance if that is more, and gaps are those on the k-mesh. There is no spin–orbit coupling, zero-point motion or temperature.", "known_errors": "On the cases calculated so far, the main method missed its check against published measurements, most of them taken from abstracts or at second hand: Griffith's toughness was off by 31% (0.18 MPa√m) at the median of 37 measured planes of brittle crystals, and too low in 25, and the order was right in 92% of the pairs whose measurements differ by over 30%. The plane of lowest toughness was one that is seen to cleave most readily in 36 of 47 crystals. In a sample of planes, a finer k-mesh or a thicker slab moved the work by under 1%, but by 3% where a face reconstructs deeply. Single points in a second code, our DFT code, on the same structures gave most works within 2%, and all within about 4%. With dispersion a slab still attracts its images: twice the vacuum raised such functionals' works by up to 0.013 J/m², which is 3% of a layered crystal's. A harder search of the wider cells was then added wherever a wider form competes, except in metallic elements, but such a plane may have a still lower one. The traction is that of the cut of the lowest rigid work, and on the learned potential another cut's peak is over 10% lower in 4% of planes.", "rigid_work_of_separation_J_per_m2": {"r2SCAN": 6.01, "PBEsol": 5.67, "r2SCAN+rVV10": 6.37}, "relaxed_work_of_separation_J_per_m2": {"r2SCAN": 4.85, "PBEsol": 4.7, "r2SCAN+rVV10": 5.25, "HSE06": 4.67}, "agreement_on_the_lowest_work": "The methods span 0.58 J/m², or 12% of their mean size.", "peak_traction_GPa": {"r2SCAN": 44.5, "PBEsol": 42.1, "r2SCAN+rVV10": 45.4}, "agreement_on_the_traction": "The methods span 3.3 GPa, or 7% of their mean size.", "opening_at_the_peak_r2SCAN_ang": 0.45, "Griffith_toughness_r2SCAN_MPa_sqrt_m": [1.32, 1.33], "stiffness_along_the_normal_r2SCAN_GPa": 412, "cut": {"bonds_broken_in_the_cell": "2 Al–N of 1.89 Å", "outermost_atoms": "1 Al + 1 N on both faces", "gap_between_its_atomic_planes_ang": 1.79, "bonds_broken_per_nm2": 12.9, "rigid_work_per_broken_bond_r2SCAN_eV": 2.9}, "perfect_crystal_r2SCAN": {"space_group": "P6_3mc (186)", "conventional_cell_to_which_the_indices_refer": {"a_ang": 3.105, "c_ang": 4.975, "gamma": 120.0}, "gap_eV": 4.93, "atoms": [{"element": "Al", "neighbours_ang": "3 N at 1.887, 1 N at 1.899", "bader_charge_e": 2.41}, {"element": "N", "neighbours_ang": "3 Al at 1.887, 1 Al at 1.899", "bader_charge_e": -2.41}]}, "rigid_opening_r2SCAN": {"columns": ["opening_ang", "energy_J_per_m2", "traction_GPa", "gap_eV"], "rows": ["0 | 0.0 | 0.0 | 4.93", "0.15 | 0.24 | 28.6 | 4.83", "0.3 | 0.777 | 41.0 | 4.68", "0.45 | 1.426 | 44.5 | 4.5", "0.6 | 2.089 | 43.3 | 4.27", "0.8 | 2.908 | 38.3 | 3.85", "1.05 | 3.763 | 30.1 | 3.29", "1.4 | 4.627 | 19.7 | 2.64", "1.9 | 5.335 | 9.71 | 2.12", "2.6 | 5.761 | 3.53 | 1.8", "3.6 | 5.948 | 0.87 | 1.69", "apart | 6.006 | – | 1.82"]}, "starts_on_the_coarser_mesh_r2SCAN": [{"start": "the rigid cut", "cut": {"bonds_broken_in_the_cell": "4 Al–N of 1.89 Å, 2 Al–N of 1.90 Å", "outermost_atoms": "1 N on both faces", "shape": "the sides interlock by 1.79 Å"}, "work_J_per_m2": 4.88, "ended": "with atoms on other sites"}, {"start": "the rigid cut", "work_J_per_m2": 4.88}, {"start": "another start's end, with its atoms renumbered", "work_J_per_m2": 4.88}, {"start": "the potential's lowest", "work_J_per_m2": 4.85, "ended": "as the one given"}, {"start": "a shake of the best", "work_J_per_m2": 4.85}], "relaxed_slab_r2SCAN": {"slab_gap_eV": 3.67, "ionisation_energy_of_the_highest_filled_level_which_may_be_a_surface_state_eV": 6.0, "outermost_atoms_of_either_face": [{"element": "N", "depth_ang": 0.0, "moved_outwards_ang": -0.05, "moved_sideways_ang": 0.48, "neighbours_ang": "1 Al at 1.748, 2 Al at 1.810", "bader_charge_e": -2.34}, {"element": "Al", "depth_ang": 0.26, "moved_outwards_ang": -0.31, "moved_sideways_ang": 0.87, "neighbours_ang": "1 N at 1.748, 2 N at 1.812", "bader_charge_e": 2.36}, {"element": "Al", "depth_ang": 0.72, "moved_outwards_ang": 0.13, "moved_sideways_ang": 0.7, "neighbours_ang": "2 N at 1.810, 1 N at 1.894, 1 N at 1.959", "bader_charge_e": 2.42}, {"element": "N", "depth_ang": 0.8, "moved_outwards_ang": 0.04, "moved_sideways_ang": 0.49, "neighbours_ang": "2 Al at 1.812, 1 Al at 1.894, 1 Al at 1.920", "bader_charge_e": -2.42}], "structure": {"cell_ang": [[3.105, 0.0, 0.0], [0.0, 4.975, 0.0], [0.0, 0.0, 29.5]], "atoms_ang": ["Al 0.000 0.877 6.563", "N 0.000 -2.371 6.300", "Al 1.552 -1.780 7.018", "N 1.552 -4.863 7.101", "Al 1.552 -0.027 9.017", "N 1.552 -1.897 8.973", "Al 3.105 -2.476 9.819", "N 3.105 -4.371 9.836", "Al 3.105 0.004 11.640", "N 3.105 -1.890 11.632", "Al 4.657 -2.476 12.524", "N 4.657 -4.375 12.524", "Al 4.657 0.011 14.317", "N 4.657 -1.887 14.317", "Al 6.210 -2.476 15.213", "N 6.210 -4.375 15.213", "Al 6.210 0.011 17.006", "N 6.210 -1.887 17.006", "Al 7.762 -2.483 17.890", "N 7.762 -4.378 17.898", "Al 7.762 0.012 19.711", "N 7.762 -1.883 19.693", "Al 9.315 -2.515 20.513", "N 9.315 -4.384 20.557", "Al 9.315 0.708 22.512", "N 9.315 -2.375 22.428", "Al 10.867 -1.611 22.966", "N 10.867 -4.859 23.230"]}}, "run_times": ["r²SCAN relaxation of the crystal, in VASP (4 atoms): 196 s on 16 vCPUs (AMD EPYC).", "a search of cuts and their faces on the learned potential PET-MAD (28 atoms): 203 s on 16 vCPUs (AMD EPYC).", "r²SCAN relaxation of a slab, in VASP, 4 runs (28 atoms): 305 to 7,627 s each on 16 vCPUs (AMD EPYC).", "r²SCAN relaxation of a slab, from a shake, in VASP (28 atoms): 1,262 s on 16 vCPUs (AMD EPYC).", "r²SCAN single point of a slab, in VASP, 5 runs (28 atoms): 147 to 967 s each on 16 vCPUs (AMD EPYC, Intel Xeon).", "r²SCAN single point of the closed cell, in VASP, 2 runs (28 atoms): 41 to 253 s each on 16 vCPUs (AMD EPYC).", "r²SCAN single point of a partly opened cut, in VASP, 10 runs (28 atoms): 182 to 604 s each on 16 vCPUs (AMD EPYC, Intel Xeon).", "PBEsol relaxation of the crystal, in VASP (4 atoms): 38 s on 16 vCPUs (AMD EPYC).", "PBEsol single point of the closed cell, in VASP (28 atoms): 96 s on 16 vCPUs (AMD EPYC).", "PBEsol single point of a slab, in VASP, 2 runs (28 atoms): 234 s each on 16 vCPUs (AMD EPYC, Intel Xeon).", "PBEsol single point of a partly opened cut, in VASP (28 atoms): 210 s on 16 vCPUs (AMD EPYC).", "r²SCAN+rVV10 single point of the closed cell, in VASP (28 atoms): 187 s on 16 vCPUs (Intel Xeon).", "r²SCAN+rVV10 single point of a slab, in VASP, 2 runs (28 atoms): 381 to 445 s each on 16 vCPUs (AMD EPYC).", "r²SCAN+rVV10 single point of a partly opened cut, in VASP (28 atoms): 379 s on 16 vCPUs (AMD EPYC).", "HSE06 single point of the closed cell, in VASP (28 atoms): 597 s on 32 vCPUs (AMD EPYC).", "HSE06 single point of a slab, in VASP (28 atoms): 710 s on 32 vCPUs (AMD EPYC).", "a search of faces in a wider cell on the learned potential PET-MAD, 6 runs (56 atoms): 1,894 to 5,207 s each on 16 vCPUs (AMD EPYC, Intel Xeon).", "r²SCAN phonons and stiffness of the unstrained crystal, in VASP (32 atoms): 849 s on 32 vCPUs (AMD EPYC)."]}